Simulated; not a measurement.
{"series": "Adsorption of water and the alcohols, ROH, on fluorinated wurtzite ZnO(0001), with 5.6 bridging F per nm²", "what_changes": "the group R", "about": "These values are gathered from the members' own records, and the series may have further members that aren't given here. A pair of members is compared in the methods that have both. The methods disagree on it if two put it in opposite orders, each by more than any stated margin, and it's otherwise too close to tell if one is within that margin. Signs are counted likewise. A percentage is null where the mean size is within the margin. Agreement between methods doesn't show that they're right.", "quantities": [{"quantity": "adsorption energy, in eV", "methods_and_checks": ["Plane-wave PAW DFT, with one adsorbate in a periodic slab's cell. A learned potential proposed the poses, r²SCAN+rVV10 relaxed the best, and the other functionals took its lowest structure, which they relaxed again on metals and left as it was elsewhere, so another form may be lower in them. Each value is for the lowest structure found in which the adsorbate stays whole, counted from the clean slab and the free adsorbate, and is negative for binding. A member that reacted in every start, or in effect in its lowest structure, is missing. Reactions weren't searched for and no barrier was calculated, so a member with no remark on a lower product may be only metastable too. Members can also differ in their cell, as each one's coverage shows, and unlike surfaces in their slab's thickness and in how fully they're ended."], "members": [{"member": "H2O", "note": "0.9 per nm²; O bonded to the surface's Zn at 2.03 Å, hydrogen-bonded, with 2 Zn–F bonds of the slab opened; its class is unchecked against measurements", "r²SCAN+rVV10": -1.15, "rev-vdW-DF2": -1.0, "RPBE-D3": -0.95, "HSE06-D3": -1.08, "ωB97M-V": -1.06}, {"member": "MeOH", "note": "0.9 per nm²; O bonded to the surface's Zn at 2.01 Å, hydrogen-bonded, with 4 Zn–F bonds of the slab opened; its class is unchecked against measurements", "r²SCAN+rVV10": -1.26, "rev-vdW-DF2": -1.13, "RPBE-D3": -1.16, "HSE06-D3": -1.25, "ωB97M-V": -1.16}, {"member": "EtOH", "note": "0.9 per nm²; O bonded to the surface's Zn at 2.00 Å, hydrogen-bonded, with 4 Zn–F bonds of the slab opened; its class is unchecked against measurements", "r²SCAN+rVV10": -1.41, "rev-vdW-DF2": -1.24, "RPBE-D3": -1.31, "HSE06-D3": -1.4, "ωB97M-V": -1.31}], "agreement": {"margin": 0.05, "all methods": {"on_each_member's_sign": {"agree": 3, "disagree": 0}, "on_each_pair's_order": {"agree": 3, "disagree": 0}}, "rev-vdW-DF2 against r²SCAN+rVV10": {"on_each_member's_sign": {"agree": 3, "disagree": 0}, "on_each_pair's_order": {"agree": 3, "disagree": 0}, "mean_difference": 0.15, "mean_absolute_difference_as_percent_of_the_mean_size": 11.8, "mean_absolute_difference_in_changes_between_members_as_percent_of_their_mean_size": 15.4}, "RPBE-D3 against r²SCAN+rVV10": {"on_each_member's_sign": {"agree": 3, "disagree": 0}, "on_each_pair's_order": {"agree": 3, "disagree": 0}, "mean_difference": 0.133, "mean_absolute_difference_as_percent_of_the_mean_size": 10.5, "mean_absolute_difference_in_changes_between_members_as_percent_of_their_mean_size": 38.5}, "HSE06-D3 against r²SCAN+rVV10": {"on_each_member's_sign": {"agree": 3, "disagree": 0}, "on_each_pair's_order": {"agree": 3, "disagree": 0}, "mean_difference": 0.03, "mean_absolute_difference_as_percent_of_the_mean_size": 2.4, "mean_absolute_difference_in_changes_between_members_as_percent_of_their_mean_size": 23.1}, "ωB97M-V against r²SCAN+rVV10": {"on_each_member's_sign": {"agree": 3, "disagree": 0}, "on_each_pair's_order": {"agree": 3, "disagree": 0}, "mean_difference": 0.0967, "mean_absolute_difference_as_percent_of_the_mean_size": 7.6, "mean_absolute_difference_in_changes_between_members_as_percent_of_their_mean_size": 3.8}}}]}